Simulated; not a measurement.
{"series": "Competing phases: a (hkl) superlattice of rutile TiO₂ and GeO₂, with 1 and 1 planes of cations in turn, stress-free", "what_changes": "the layers' plane", "about": "These values are gathered from the members' own records, and the series may have further members that aren't given here. A pair of members is compared in the methods that have both. The methods disagree on it if two put it in opposite orders, each by more than any stated margin, and it's otherwise too close to tell if one is within that margin. Signs are counted likewise. A percentage is null where the mean size is within the margin. Agreement between methods doesn't show that they're right.", "quantities": [{"quantity": "its energy over the compounds into which it could split, in meV per formula unit", "methods_and_checks": ["DFT in VASP at 0 K, in small ordered cells, from structures that the learned potential PET-MAD proposed. Each functional has its own relaxations, but for HSE06, which is on the r²SCAN+rVV10 structures. For such cells it has no check against measurements."], "members": [{"member": "(001)", "r²SCAN+rVV10": 23.0, "PBEsol": 9.0, "LDA": 12.3, "HSE06": 25.9}, {"member": "(100)", "r²SCAN+rVV10": 23.0, "PBEsol": 9.0, "LDA": 12.3, "HSE06": 25.9}, {"member": "(101)", "r²SCAN+rVV10": 115.2, "PBEsol": 114.5, "LDA": 122.3, "HSE06": 117.2}, {"member": "(110)", "r²SCAN+rVV10": 39.3, "PBEsol": 23.2, "LDA": 27.0, "HSE06": 40.5}], "agreement": {"margin": 1.5, "all methods": {"on_each_member's_sign": {"agree": 4, "disagree": 0}, "on_each_pair's_order": {"agree": 5, "disagree": 0, "too_close_to_tell": 1}}, "PBEsol against r²SCAN+rVV10": {"on_each_member's_sign": {"agree": 4, "disagree": 0}, "on_each_pair's_order": {"agree": 5, "disagree": 0, "too_close_to_tell": 1}, "mean_difference": -11.2, "mean_absolute_difference_as_percent_of_the_mean_size": 22.3, "mean_absolute_difference_in_changes_between_members_as_percent_of_their_mean_size": 15.8}, "LDA against r²SCAN+rVV10": {"on_each_member's_sign": {"agree": 4, "disagree": 0}, "on_each_pair's_order": {"agree": 5, "disagree": 0, "too_close_to_tell": 1}, "mean_difference": -6.65, "mean_absolute_difference_as_percent_of_the_mean_size": 20.3, "mean_absolute_difference_in_changes_between_members_as_percent_of_their_mean_size": 19.9}, "HSE06 against r²SCAN+rVV10": {"on_each_member's_sign": {"agree": 4, "disagree": 0}, "on_each_pair's_order": {"agree": 5, "disagree": 0, "too_close_to_tell": 1}, "mean_difference": 2.25, "mean_absolute_difference_as_percent_of_the_mean_size": 4.5, "mean_absolute_difference_in_changes_between_members_as_percent_of_their_mean_size": 2.0}}}]}